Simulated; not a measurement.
{"series": "Thermal ALD from Ir(acac)3 and HCOOH", "what_changes": "the film or its face", "about": "These values are gathered from the members' own records, and the series may have further members that aren't given here. A pair of members is compared in the methods that have both. The methods disagree on it if two put it in opposite orders, each by more than any stated margin, and it's otherwise too close to tell if one is within that margin. Signs are counted likewise. A percentage is null where the mean size is within the margin. Agreement between methods doesn't show that they're right.", "quantities": [{"quantity": "the lowest temperature at which the film grows, limited or not, in K", "methods_and_checks": ["Our own mean-field simulations of thermal ALD on one face of the film, every 25 °C from 50 to 650 °C, with rate constants from plane-wave DFT: rev-vdW-DF2's structures and vibrations, and each functional's single points. Doses are 10 Pa of the precursor for 2 s and 100 Pa of each co-reactant for 10 s. optB88-vdW is close kin to rev-vdW-DF2, and RPBE has no dispersion, which can give a molecule a false barrier to landing. The model has only the film's own surface and buries free carbon only where a quantity says so, so it can miss the decomposition that ends a real window. It assumes that by-products never return, so that an uphill cycle can run, that a dose of Si or B limits itself, and that just one layer of a compound film can react in a cycle, and mixes freely. It also assumes that H and a co-reactant's own species don't crowd the precursor's, though in DFT's layers they do. Many windows rest on that, so a note gives rev-vdW-DF2's value with shared crowding where it differs. Each cycle has its own list of steps, whose choice can change a carbon-bearing precursor's growth hundreds of times, and decide whether there is any. A full layer can jam, since a step's products need their whole size in it, which can give a false lack of growth. Growth can be very sensitive to those sizes: making one residue 7% smaller cut one cycle's a hundredfold, and giving fragments that differ only in H their own sizes, in place of one, moved some onsets by over 200 K, in several functionals alike. Growth counts as the film's where it's near its composition, the precursor doesn't go on depositing with its residues, and no one foreign solid stays favoured, with over one atom a nm² of its foreign elements on the face, through all the doses (in unlimited growth, the precursor's) of the last cycle, or of most of the last ones where they swing. One usually is after some dose, so a real film may be impure. Growth doesn't count as self-limited where a longer dose of the precursor, or of a co-reactant with Al or Zn, was found to raise the deposit steeply, to several layers. All four functionals put every checked deposition from a halide, a carbonyl or RuO4 too far uphill, by about half of its enthalpy's mean size, so a lack of growth, or etching, may be false even where they agree. This model missed our pass mark against published processes (70% of each outcome right, and temperatures within 50 K, better than guessing their median and 75% in order). So did an earlier version, whose cases guided its changes. It ran at its own doses, on flat faces, and is fitted to no case, but wasn't built blind to any. Growth counted, self-limited or not, at any temperature that the paper tried, unless one foreign solid stayed favoured. The figures are rev-vdW-DF2's. Its new cases are too few for a pass. Of 6 processes that grew the metal, it grew it in 3, but all of those are just old cases with one more dose. In 6 that grew an oxide or a nitride, it grew no metal, but nothing else either. For 7 precursors, its temperatures of decomposition were a mean 219 K from the published ones (42% of the absolute temperature; +162 K with its sign), or 120 K (23%; +40 K) if their carbon can become graphite, against 85 K for guessing their median. Many of the published ones are only upper bounds, and one is disputed. On the old cases, which are no test of the changes, it grew the metal in 19 of the 24 that did (RPBE in 4, and rev-vdW-DF2 in 2 if every adsorbate crowds every other), and wrongly in 3 of the 11 that didn't. It was off by 78 K (16%; +58 K) in 18 lowest reported temperatures of growth, against 47 K for guessing, and by 267 K (50%; +255 K) in 8 of decomposition, or 126 K (24%; +37 K) with graphite, against 86 K. Temperatures outside 50 to 650 °C count as those ends, and without graphite 9 of the 15 precursors didn't decompose below 650 °C. Most of the processes that grew the metal burn the ligands of Ru, Rh or Ir, and none confirms the model's growth from a chloride, or of a silicide or an aluminide. The model also missed our pass mark on published processes for Co, Cu, Ni, Pt, W and four nitrides, with no silicide or aluminide among them. They were listed beforehand, but the model was then changed after runs on closely related cycles, and a few weren't calculated. In rev-vdW-DF2 it grew the metal in 13 of 15 that did (7 if every adsorbate crowds every other, and 4 in RPBE), though two of those were only a Cu precursor's own decomposition. The count stayed at 13 until more of nitrogen's steps were added, which made it 14, but that came after these results had been seen, so the gain is no test. It grew the metal in just 2 of 12 more that had been set aside as poorer tests. It grew a conducting nitride in 2 of 10 that did, and only from 450 °C. Of 28 that gave an oxide, another nitride or nothing, it wrongly grew the conductor in 11 (4 with that crowding), and nothing in 14. With O₂ or O₃ as the only co-reactant, all 12 processes of Co, Cu, Ni and W really gave oxides, but it gave the metal in 7. It was off by a mean 122 K (23% of the absolute temperature; +89 K with its sign) in 11 lowest reported temperatures of growth, most of all on the nitrides, against 79 K for guessing their median. In 11 temperatures of decomposition, many only bounds and none on Cu or Ni, it was off by 264 K (51%; +264 K), or 135 K (26%; +84 K) with graphite, against 66 K. Those figures count as 650 °C the 2 that didn't grow below that, and the 7 that didn't decompose (1 with graphite)."], "members": [{"member": "Ir(100)", "note": "None up to 923 K in RPBE. With shared crowding, 648 K. The cycles already deposit from 573 K in rev-vdW-DF2 (solid C), 623 K in r²SCAN+rVV10 (solid C) and 548 K in optB88-vdW (solid C), and only the favouring of that solid keeps this from counting. How much of it would form wasn't calculated. The precursor's carbon has no sink in the model's main runs, so any that stays shuts the face, and limits the growth by assumption. A lack of deposition by the precursor alone, or a window's upper end, is therefore no sign that it's stable. In the other limit, if its carbon can also become graphite with no barrier, which may be too easy, the precursor alone first goes on depositing at 250 °C in rev-vdW-DF2. Only bare C atoms and chains become graphite, so any other fragments can jam the face, and delay that by over 100 K. Near or below the simulated amounts of C*, DFT's layers rebuild the face or react, so their saturation is unsure, and a real face may go on reacting.", "rev-vdW-DF2": 798.0, "r²SCAN+rVV10": 898.0, "optB88-vdW": 798.0}, {"member": "Ir(111)", "note": "None up to 923 K in RPBE. With shared crowding, 598 K. The cycles already deposit from 548 K in rev-vdW-DF2 (solid C), 573 K in r²SCAN+rVV10 (solid C) and 523 K in optB88-vdW (solid C), and only the favouring of that solid keeps this from counting. How much of it would form wasn't calculated. At 375 °C rev-vdW-DF2 favours solid C after Ir(acac)3, by 0.92 eV an atom. The model keeps such atoms on top, for another dose to remove, so a real film may be less pure, or that solid. The precursor's carbon has no sink in the model's main runs, so any that stays shuts the face, and limits the growth by assumption. A lack of deposition by the precursor alone, or a window's upper end, is therefore no sign that it's stable. In the other limit, if its carbon can also become graphite with no barrier, which may be too easy, the precursor alone first goes on depositing at 225 °C in rev-vdW-DF2. Only bare C atoms and chains become graphite, so any other fragments can jam the face, and delay that by over 100 K.", "rev-vdW-DF2": 623.0, "r²SCAN+rVV10": 723.0, "optB88-vdW": 598.0}, {"member": "Ir(211)", "note": "None up to 923 K in RPBE. With shared crowding, 573 K. The cycles already deposit from 523 K in rev-vdW-DF2 (solid C), 548 K in r²SCAN+rVV10 (solid C) and 523 K in optB88-vdW (solid C), and only the favouring of that solid keeps this from counting. How much of it would form wasn't calculated. At 375 °C rev-vdW-DF2 favours solid C after Ir(acac)3, by 0.63 eV an atom. The model keeps such atoms on top, for another dose to remove, so a real film may be less pure, or that solid. In the model all sites are alike, and each fragment and top has the best place that was found, so on this face every site can act as the step's edge, and the terraces have no paths of their own. The precursor's carbon has no sink in the model's main runs, so any that stays shuts the face, and limits the growth by assumption. A lack of deposition by the precursor alone, or a window's upper end, is therefore no sign that it's stable. In the other limit, if its carbon can also become graphite with no barrier, which may be too easy, the precursor alone first goes on depositing at 250 °C in rev-vdW-DF2. Only bare C atoms and chains become graphite, so any other fragments can jam the face, and delay that by over 100 K.", "rev-vdW-DF2": 598.0, "r²SCAN+rVV10": 623.0, "optB88-vdW": 598.0}], "agreement": {"margin": 25.0, "all methods": {"on_each_member's_sign": {"agree": 3, "disagree": 0}, "on_each_pair's_order": {"agree": 2, "disagree": 0, "too_close_to_tell": 1}}, "r²SCAN+rVV10 against rev-vdW-DF2": {"on_each_member's_sign": {"agree": 3, "disagree": 0}, "on_each_pair's_order": {"agree": 2, "disagree": 0, "too_close_to_tell": 1}, "mean_difference": 75.0, "mean_absolute_difference_as_percent_of_the_mean_size": 11.1, "mean_absolute_difference_in_changes_between_members_as_percent_of_their_mean_size": 37.5}, "optB88-vdW against rev-vdW-DF2": {"on_each_member's_sign": {"agree": 3, "disagree": 0}, "on_each_pair's_order": {"agree": 2, "disagree": 0, "too_close_to_tell": 1}, "mean_difference": -8.33, "mean_absolute_difference_as_percent_of_the_mean_size": 1.2, "mean_absolute_difference_in_changes_between_members_as_percent_of_their_mean_size": 12.5}}}, {"quantity": "the lowest temperature at which one dose of the precursor by itself leaves a C atom a nm² in broken ligands, in K", "methods_and_checks": ["Our own mean-field simulations of thermal ALD on one face of the film, every 25 °C from 50 to 650 °C, with rate constants from plane-wave DFT: rev-vdW-DF2's structures and vibrations, and each functional's single points. Doses are 10 Pa of the precursor for 2 s and 100 Pa of each co-reactant for 10 s. optB88-vdW is close kin to rev-vdW-DF2, and RPBE has no dispersion, which can give a molecule a false barrier to landing. The model has only the film's own surface and buries free carbon only where a quantity says so, so it can miss the decomposition that ends a real window. It assumes that by-products never return, so that an uphill cycle can run, that a dose of Si or B limits itself, and that just one layer of a compound film can react in a cycle, and mixes freely. It also assumes that H and a co-reactant's own species don't crowd the precursor's, though in DFT's layers they do. Many windows rest on that, so a note gives rev-vdW-DF2's value with shared crowding where it differs. Each cycle has its own list of steps, whose choice can change a carbon-bearing precursor's growth hundreds of times, and decide whether there is any. A full layer can jam, since a step's products need their whole size in it, which can give a false lack of growth. Growth can be very sensitive to those sizes: making one residue 7% smaller cut one cycle's a hundredfold, and giving fragments that differ only in H their own sizes, in place of one, moved some onsets by over 200 K, in several functionals alike. Growth counts as the film's where it's near its composition, the precursor doesn't go on depositing with its residues, and no one foreign solid stays favoured, with over one atom a nm² of its foreign elements on the face, through all the doses (in unlimited growth, the precursor's) of the last cycle, or of most of the last ones where they swing. One usually is after some dose, so a real film may be impure. Growth doesn't count as self-limited where a longer dose of the precursor, or of a co-reactant with Al or Zn, was found to raise the deposit steeply, to several layers. All four functionals put every checked deposition from a halide, a carbonyl or RuO4 too far uphill, by about half of its enthalpy's mean size, so a lack of growth, or etching, may be false even where they agree. This model missed our pass mark against published processes (70% of each outcome right, and temperatures within 50 K, better than guessing their median and 75% in order). So did an earlier version, whose cases guided its changes. It ran at its own doses, on flat faces, and is fitted to no case, but wasn't built blind to any. Growth counted, self-limited or not, at any temperature that the paper tried, unless one foreign solid stayed favoured. The figures are rev-vdW-DF2's. Its new cases are too few for a pass. Of 6 processes that grew the metal, it grew it in 3, but all of those are just old cases with one more dose. In 6 that grew an oxide or a nitride, it grew no metal, but nothing else either. For 7 precursors, its temperatures of decomposition were a mean 219 K from the published ones (42% of the absolute temperature; +162 K with its sign), or 120 K (23%; +40 K) if their carbon can become graphite, against 85 K for guessing their median. Many of the published ones are only upper bounds, and one is disputed. On the old cases, which are no test of the changes, it grew the metal in 19 of the 24 that did (RPBE in 4, and rev-vdW-DF2 in 2 if every adsorbate crowds every other), and wrongly in 3 of the 11 that didn't. It was off by 78 K (16%; +58 K) in 18 lowest reported temperatures of growth, against 47 K for guessing, and by 267 K (50%; +255 K) in 8 of decomposition, or 126 K (24%; +37 K) with graphite, against 86 K. Temperatures outside 50 to 650 °C count as those ends, and without graphite 9 of the 15 precursors didn't decompose below 650 °C. Most of the processes that grew the metal burn the ligands of Ru, Rh or Ir, and none confirms the model's growth from a chloride, or of a silicide or an aluminide. The model also missed our pass mark on published processes for Co, Cu, Ni, Pt, W and four nitrides, with no silicide or aluminide among them. They were listed beforehand, but the model was then changed after runs on closely related cycles, and a few weren't calculated. In rev-vdW-DF2 it grew the metal in 13 of 15 that did (7 if every adsorbate crowds every other, and 4 in RPBE), though two of those were only a Cu precursor's own decomposition. The count stayed at 13 until more of nitrogen's steps were added, which made it 14, but that came after these results had been seen, so the gain is no test. It grew the metal in just 2 of 12 more that had been set aside as poorer tests. It grew a conducting nitride in 2 of 10 that did, and only from 450 °C. Of 28 that gave an oxide, another nitride or nothing, it wrongly grew the conductor in 11 (4 with that crowding), and nothing in 14. With O₂ or O₃ as the only co-reactant, all 12 processes of Co, Cu, Ni and W really gave oxides, but it gave the metal in 7. It was off by a mean 122 K (23% of the absolute temperature; +89 K with its sign) in 11 lowest reported temperatures of growth, most of all on the nitrides, against 79 K for guessing their median. In 11 temperatures of decomposition, many only bounds and none on Cu or Ni, it was off by 264 K (51%; +264 K), or 135 K (26%; +84 K) with graphite, against 66 K. Those figures count as 650 °C the 2 that didn't grow below that, and the 7 that didn't decompose (1 with graphite)."], "members": [{"member": "Ir(100)", "note": "None up to 923 K in RPBE. Perhaps lower in rev-vdW-DF2, r²SCAN+rVV10 and optB88-vdW. The precursor's carbon has no sink in the model's main runs, so any that stays shuts the face, and limits the growth by assumption. A lack of deposition by the precursor alone, or a window's upper end, is therefore no sign that it's stable. In the other limit, if its carbon can also become graphite with no barrier, which may be too easy, the precursor alone first goes on depositing at 250 °C in rev-vdW-DF2. Only bare C atoms and chains become graphite, so any other fragments can jam the face, and delay that by over 100 K. Near or below the simulated amounts of C*, DFT's layers rebuild the face or react, so their saturation is unsure, and a real face may go on reacting.", "rev-vdW-DF2": 323.0, "r²SCAN+rVV10": 323.0, "optB88-vdW": 323.0}, {"member": "Ir(111)", "note": "None up to 923 K in RPBE. Perhaps lower in rev-vdW-DF2, r²SCAN+rVV10 and optB88-vdW. The precursor's carbon has no sink in the model's main runs, so any that stays shuts the face, and limits the growth by assumption. A lack of deposition by the precursor alone, or a window's upper end, is therefore no sign that it's stable. In the other limit, if its carbon can also become graphite with no barrier, which may be too easy, the precursor alone first goes on depositing at 225 °C in rev-vdW-DF2. Only bare C atoms and chains become graphite, so any other fragments can jam the face, and delay that by over 100 K.", "rev-vdW-DF2": 323.0, "r²SCAN+rVV10": 323.0, "optB88-vdW": 323.0}, {"member": "Ir(211)", "note": "None up to 923 K in RPBE. Perhaps lower in rev-vdW-DF2, r²SCAN+rVV10 and optB88-vdW. In the model all sites are alike, and each fragment and top has the best place that was found, so on this face every site can act as the step's edge, and the terraces have no paths of their own. The precursor's carbon has no sink in the model's main runs, so any that stays shuts the face, and limits the growth by assumption. A lack of deposition by the precursor alone, or a window's upper end, is therefore no sign that it's stable. In the other limit, if its carbon can also become graphite with no barrier, which may be too easy, the precursor alone first goes on depositing at 250 °C in rev-vdW-DF2. Only bare C atoms and chains become graphite, so any other fragments can jam the face, and delay that by over 100 K.", "rev-vdW-DF2": 323.0, "r²SCAN+rVV10": 323.0, "optB88-vdW": 323.0}], "agreement": {"margin": 25.0, "all methods": {"on_each_member's_sign": {"agree": 3, "disagree": 0}, "on_each_pair's_order": {"agree": 0, "disagree": 0, "too_close_to_tell": 3}}, "r²SCAN+rVV10 against rev-vdW-DF2": {"on_each_member's_sign": {"agree": 3, "disagree": 0}, "on_each_pair's_order": {"agree": 0, "disagree": 0, "too_close_to_tell": 3}, "mean_difference": 0.0, "mean_absolute_difference_as_percent_of_the_mean_size": 0.0, "mean_absolute_difference_in_changes_between_members_as_percent_of_their_mean_size": null}, "optB88-vdW against rev-vdW-DF2": {"on_each_member's_sign": {"agree": 3, "disagree": 0}, "on_each_pair's_order": {"agree": 0, "disagree": 0, "too_close_to_tell": 3}, "mean_difference": 0.0, "mean_absolute_difference_as_percent_of_the_mean_size": 0.0, "mean_absolute_difference_in_changes_between_members_as_percent_of_their_mean_size": null}}}, {"quantity": "the lowest temperature at which the precursor by itself goes on depositing if its carbon can also become graphite with no barrier, in K", "methods_and_checks": ["Our own mean-field simulations of thermal ALD on one face of the film, every 25 °C from 50 to 650 °C, with rate constants from plane-wave DFT: rev-vdW-DF2's structures and vibrations, and each functional's single points. Doses are 10 Pa of the precursor for 2 s and 100 Pa of each co-reactant for 10 s. optB88-vdW is close kin to rev-vdW-DF2, and RPBE has no dispersion, which can give a molecule a false barrier to landing. The model has only the film's own surface and buries free carbon only where a quantity says so, so it can miss the decomposition that ends a real window. It assumes that by-products never return, so that an uphill cycle can run, that a dose of Si or B limits itself, and that just one layer of a compound film can react in a cycle, and mixes freely. It also assumes that H and a co-reactant's own species don't crowd the precursor's, though in DFT's layers they do. Many windows rest on that, so a note gives rev-vdW-DF2's value with shared crowding where it differs. Each cycle has its own list of steps, whose choice can change a carbon-bearing precursor's growth hundreds of times, and decide whether there is any. A full layer can jam, since a step's products need their whole size in it, which can give a false lack of growth. Growth can be very sensitive to those sizes: making one residue 7% smaller cut one cycle's a hundredfold, and giving fragments that differ only in H their own sizes, in place of one, moved some onsets by over 200 K, in several functionals alike. Growth counts as the film's where it's near its composition, the precursor doesn't go on depositing with its residues, and no one foreign solid stays favoured, with over one atom a nm² of its foreign elements on the face, through all the doses (in unlimited growth, the precursor's) of the last cycle, or of most of the last ones where they swing. One usually is after some dose, so a real film may be impure. Growth doesn't count as self-limited where a longer dose of the precursor, or of a co-reactant with Al or Zn, was found to raise the deposit steeply, to several layers. All four functionals put every checked deposition from a halide, a carbonyl or RuO4 too far uphill, by about half of its enthalpy's mean size, so a lack of growth, or etching, may be false even where they agree. This model missed our pass mark against published processes (70% of each outcome right, and temperatures within 50 K, better than guessing their median and 75% in order). So did an earlier version, whose cases guided its changes. It ran at its own doses, on flat faces, and is fitted to no case, but wasn't built blind to any. Growth counted, self-limited or not, at any temperature that the paper tried, unless one foreign solid stayed favoured. The figures are rev-vdW-DF2's. Its new cases are too few for a pass. Of 6 processes that grew the metal, it grew it in 3, but all of those are just old cases with one more dose. In 6 that grew an oxide or a nitride, it grew no metal, but nothing else either. For 7 precursors, its temperatures of decomposition were a mean 219 K from the published ones (42% of the absolute temperature; +162 K with its sign), or 120 K (23%; +40 K) if their carbon can become graphite, against 85 K for guessing their median. Many of the published ones are only upper bounds, and one is disputed. On the old cases, which are no test of the changes, it grew the metal in 19 of the 24 that did (RPBE in 4, and rev-vdW-DF2 in 2 if every adsorbate crowds every other), and wrongly in 3 of the 11 that didn't. It was off by 78 K (16%; +58 K) in 18 lowest reported temperatures of growth, against 47 K for guessing, and by 267 K (50%; +255 K) in 8 of decomposition, or 126 K (24%; +37 K) with graphite, against 86 K. Temperatures outside 50 to 650 °C count as those ends, and without graphite 9 of the 15 precursors didn't decompose below 650 °C. Most of the processes that grew the metal burn the ligands of Ru, Rh or Ir, and none confirms the model's growth from a chloride, or of a silicide or an aluminide. The model also missed our pass mark on published processes for Co, Cu, Ni, Pt, W and four nitrides, with no silicide or aluminide among them. They were listed beforehand, but the model was then changed after runs on closely related cycles, and a few weren't calculated. In rev-vdW-DF2 it grew the metal in 13 of 15 that did (7 if every adsorbate crowds every other, and 4 in RPBE), though two of those were only a Cu precursor's own decomposition. The count stayed at 13 until more of nitrogen's steps were added, which made it 14, but that came after these results had been seen, so the gain is no test. It grew the metal in just 2 of 12 more that had been set aside as poorer tests. It grew a conducting nitride in 2 of 10 that did, and only from 450 °C. Of 28 that gave an oxide, another nitride or nothing, it wrongly grew the conductor in 11 (4 with that crowding), and nothing in 14. With O₂ or O₃ as the only co-reactant, all 12 processes of Co, Cu, Ni and W really gave oxides, but it gave the metal in 7. It was off by a mean 122 K (23% of the absolute temperature; +89 K with its sign) in 11 lowest reported temperatures of growth, most of all on the nitrides, against 79 K for guessing their median. In 11 temperatures of decomposition, many only bounds and none on Cu or Ni, it was off by 264 K (51%; +264 K), or 135 K (26%; +84 K) with graphite, against 66 K. Those figures count as 650 °C the 2 that didn't grow below that, and the 7 that didn't decompose (1 with graphite)."], "members": [{"member": "Ir(100)", "note": "No temperature can be given in RPBE. With shared crowding, 498 K. The precursor's carbon has no sink in the model's main runs, so any that stays shuts the face, and limits the growth by assumption. A lack of deposition by the precursor alone, or a window's upper end, is therefore no sign that it's stable. In the other limit, if its carbon can also become graphite with no barrier, which may be too easy, the precursor alone first goes on depositing at 250 °C in rev-vdW-DF2. Only bare C atoms and chains become graphite, so any other fragments can jam the face, and delay that by over 100 K. Near or below the simulated amounts of C*, DFT's layers rebuild the face or react, so their saturation is unsure, and a real face may go on reacting.", "rev-vdW-DF2": 523.0, "r²SCAN+rVV10": 548.0, "optB88-vdW": 523.0}, {"member": "Ir(111)", "note": "No temperature can be given in RPBE. The precursor's carbon has no sink in the model's main runs, so any that stays shuts the face, and limits the growth by assumption. A lack of deposition by the precursor alone, or a window's upper end, is therefore no sign that it's stable. In the other limit, if its carbon can also become graphite with no barrier, which may be too easy, the precursor alone first goes on depositing at 225 °C in rev-vdW-DF2. Only bare C atoms and chains become graphite, so any other fragments can jam the face, and delay that by over 100 K.", "rev-vdW-DF2": 498.0, "r²SCAN+rVV10": 548.0, "optB88-vdW": 498.0}, {"member": "Ir(211)", "note": "No temperature can be given in RPBE. In the model all sites are alike, and each fragment and top has the best place that was found, so on this face every site can act as the step's edge, and the terraces have no paths of their own. The precursor's carbon has no sink in the model's main runs, so any that stays shuts the face, and limits the growth by assumption. A lack of deposition by the precursor alone, or a window's upper end, is therefore no sign that it's stable. In the other limit, if its carbon can also become graphite with no barrier, which may be too easy, the precursor alone first goes on depositing at 250 °C in rev-vdW-DF2. Only bare C atoms and chains become graphite, so any other fragments can jam the face, and delay that by over 100 K.", "rev-vdW-DF2": 523.0, "r²SCAN+rVV10": 548.0, "optB88-vdW": 498.0}], "agreement": {"margin": 25.0, "all methods": {"on_each_member's_sign": {"agree": 3, "disagree": 0}, "on_each_pair's_order": {"agree": 0, "disagree": 0, "too_close_to_tell": 3}}, "r²SCAN+rVV10 against rev-vdW-DF2": {"on_each_member's_sign": {"agree": 3, "disagree": 0}, "on_each_pair's_order": {"agree": 0, "disagree": 0, "too_close_to_tell": 3}, "mean_difference": 33.3, "mean_absolute_difference_as_percent_of_the_mean_size": 6.5, "mean_absolute_difference_in_changes_between_members_as_percent_of_their_mean_size": null}, "optB88-vdW against rev-vdW-DF2": {"on_each_member's_sign": {"agree": 3, "disagree": 0}, "on_each_pair's_order": {"agree": 0, "disagree": 0, "too_close_to_tell": 3}, "mean_difference": -8.33, "mean_absolute_difference_as_percent_of_the_mean_size": 1.6, "mean_absolute_difference_in_changes_between_members_as_percent_of_their_mean_size": null}}}, {"quantity": "the width of the film's window of self-limited growth up to 400 °C, in K (25 for each temperature in it)", "methods_and_checks": ["Our own mean-field simulations of thermal ALD on one face of the film, every 25 °C from 50 to 650 °C, with rate constants from plane-wave DFT: rev-vdW-DF2's structures and vibrations, and each functional's single points. Doses are 10 Pa of the precursor for 2 s and 100 Pa of each co-reactant for 10 s. optB88-vdW is close kin to rev-vdW-DF2, and RPBE has no dispersion, which can give a molecule a false barrier to landing. The model has only the film's own surface and buries free carbon only where a quantity says so, so it can miss the decomposition that ends a real window. It assumes that by-products never return, so that an uphill cycle can run, that a dose of Si or B limits itself, and that just one layer of a compound film can react in a cycle, and mixes freely. It also assumes that H and a co-reactant's own species don't crowd the precursor's, though in DFT's layers they do. Many windows rest on that, so a note gives rev-vdW-DF2's value with shared crowding where it differs. Each cycle has its own list of steps, whose choice can change a carbon-bearing precursor's growth hundreds of times, and decide whether there is any. A full layer can jam, since a step's products need their whole size in it, which can give a false lack of growth. Growth can be very sensitive to those sizes: making one residue 7% smaller cut one cycle's a hundredfold, and giving fragments that differ only in H their own sizes, in place of one, moved some onsets by over 200 K, in several functionals alike. Growth counts as the film's where it's near its composition, the precursor doesn't go on depositing with its residues, and no one foreign solid stays favoured, with over one atom a nm² of its foreign elements on the face, through all the doses (in unlimited growth, the precursor's) of the last cycle, or of most of the last ones where they swing. One usually is after some dose, so a real film may be impure. Growth doesn't count as self-limited where a longer dose of the precursor, or of a co-reactant with Al or Zn, was found to raise the deposit steeply, to several layers. All four functionals put every checked deposition from a halide, a carbonyl or RuO4 too far uphill, by about half of its enthalpy's mean size, so a lack of growth, or etching, may be false even where they agree. This model missed our pass mark against published processes (70% of each outcome right, and temperatures within 50 K, better than guessing their median and 75% in order). So did an earlier version, whose cases guided its changes. It ran at its own doses, on flat faces, and is fitted to no case, but wasn't built blind to any. Growth counted, self-limited or not, at any temperature that the paper tried, unless one foreign solid stayed favoured. The figures are rev-vdW-DF2's. Its new cases are too few for a pass. Of 6 processes that grew the metal, it grew it in 3, but all of those are just old cases with one more dose. In 6 that grew an oxide or a nitride, it grew no metal, but nothing else either. For 7 precursors, its temperatures of decomposition were a mean 219 K from the published ones (42% of the absolute temperature; +162 K with its sign), or 120 K (23%; +40 K) if their carbon can become graphite, against 85 K for guessing their median. Many of the published ones are only upper bounds, and one is disputed. On the old cases, which are no test of the changes, it grew the metal in 19 of the 24 that did (RPBE in 4, and rev-vdW-DF2 in 2 if every adsorbate crowds every other), and wrongly in 3 of the 11 that didn't. It was off by 78 K (16%; +58 K) in 18 lowest reported temperatures of growth, against 47 K for guessing, and by 267 K (50%; +255 K) in 8 of decomposition, or 126 K (24%; +37 K) with graphite, against 86 K. Temperatures outside 50 to 650 °C count as those ends, and without graphite 9 of the 15 precursors didn't decompose below 650 °C. Most of the processes that grew the metal burn the ligands of Ru, Rh or Ir, and none confirms the model's growth from a chloride, or of a silicide or an aluminide. The model also missed our pass mark on published processes for Co, Cu, Ni, Pt, W and four nitrides, with no silicide or aluminide among them. They were listed beforehand, but the model was then changed after runs on closely related cycles, and a few weren't calculated. In rev-vdW-DF2 it grew the metal in 13 of 15 that did (7 if every adsorbate crowds every other, and 4 in RPBE), though two of those were only a Cu precursor's own decomposition. The count stayed at 13 until more of nitrogen's steps were added, which made it 14, but that came after these results had been seen, so the gain is no test. It grew the metal in just 2 of 12 more that had been set aside as poorer tests. It grew a conducting nitride in 2 of 10 that did, and only from 450 °C. Of 28 that gave an oxide, another nitride or nothing, it wrongly grew the conductor in 11 (4 with that crowding), and nothing in 14. With O₂ or O₃ as the only co-reactant, all 12 processes of Co, Cu, Ni and W really gave oxides, but it gave the metal in 7. It was off by a mean 122 K (23% of the absolute temperature; +89 K with its sign) in 11 lowest reported temperatures of growth, most of all on the nitrides, against 79 K for guessing their median. In 11 temperatures of decomposition, many only bounds and none on Cu or Ni, it was off by 264 K (51%; +264 K), or 135 K (26%; +84 K) with graphite, against 66 K. Those figures count as 650 °C the 2 that didn't grow below that, and the 7 that didn't decompose (1 with graphite)."], "members": [{"member": "Ir(100)", "note": "With shared crowding, 50 K. The precursor's carbon has no sink in the model's main runs, so any that stays shuts the face, and limits the growth by assumption. A lack of deposition by the precursor alone, or a window's upper end, is therefore no sign that it's stable. In the other limit, if its carbon can also become graphite with no barrier, which may be too easy, the precursor alone first goes on depositing at 250 °C in rev-vdW-DF2. Only bare C atoms and chains become graphite, so any other fragments can jam the face, and delay that by over 100 K. Near or below the simulated amounts of C*, DFT's layers rebuild the face or react, so their saturation is unsure, and a real face may go on reacting.", "rev-vdW-DF2": 0.0, "r²SCAN+rVV10": 0.0, "optB88-vdW": 0.0, "RPBE": 0.0}, {"member": "Ir(111)", "note": "With shared crowding, 100 K. The precursor's own deposition leaves 0 K of rev-vdW-DF2's window if its carbon can also become graphite with no barrier. At 375 °C rev-vdW-DF2 favours solid C after Ir(acac)3, by 0.92 eV an atom. The model keeps such atoms on top, for another dose to remove, so a real film may be less pure, or that solid. The precursor's carbon has no sink in the model's main runs, so any that stays shuts the face, and limits the growth by assumption. A lack of deposition by the precursor alone, or a window's upper end, is therefore no sign that it's stable. In the other limit, if its carbon can also become graphite with no barrier, which may be too easy, the precursor alone first goes on depositing at 225 °C in rev-vdW-DF2. Only bare C atoms and chains become graphite, so any other fragments can jam the face, and delay that by over 100 K.", "rev-vdW-DF2": 75.0, "r²SCAN+rVV10": 0.0, "optB88-vdW": 100.0, "RPBE": 0.0}, {"member": "Ir(211)", "note": "With shared crowding, 125 K. The precursor's own deposition leaves 0 K of rev-vdW-DF2's window if its carbon can also become graphite with no barrier. At 375 °C rev-vdW-DF2 favours solid C after Ir(acac)3, by 0.63 eV an atom. The model keeps such atoms on top, for another dose to remove, so a real film may be less pure, or that solid. In the model all sites are alike, and each fragment and top has the best place that was found, so on this face every site can act as the step's edge, and the terraces have no paths of their own. The precursor's carbon has no sink in the model's main runs, so any that stays shuts the face, and limits the growth by assumption. A lack of deposition by the precursor alone, or a window's upper end, is therefore no sign that it's stable. In the other limit, if its carbon can also become graphite with no barrier, which may be too easy, the precursor alone first goes on depositing at 250 °C in rev-vdW-DF2. Only bare C atoms and chains become graphite, so any other fragments can jam the face, and delay that by over 100 K.", "rev-vdW-DF2": 100.0, "r²SCAN+rVV10": 75.0, "optB88-vdW": 100.0, "RPBE": 0.0}], "agreement": {"margin": 25.0, "all methods but RPBE": {"on_each_member's_sign": {"agree": 1, "disagree": 0, "too_close_to_tell": 2}, "on_each_pair's_order": {"agree": 1, "disagree": 0, "too_close_to_tell": 2}}, "all methods": {"on_each_member's_sign": {"agree": 0, "disagree": 0, "too_close_to_tell": 3}, "on_each_pair's_order": {"agree": 0, "disagree": 0, "too_close_to_tell": 3}}, "r²SCAN+rVV10 against rev-vdW-DF2": {"on_each_member's_sign": {"agree": 1, "disagree": 0, "too_close_to_tell": 2}, "on_each_pair's_order": {"agree": 1, "disagree": 0, "too_close_to_tell": 2}, "mean_difference": -33.3, "mean_absolute_difference_as_percent_of_the_mean_size": 57.1, "mean_absolute_difference_in_changes_between_members_as_percent_of_their_mean_size": 75.0}, "optB88-vdW against rev-vdW-DF2": {"on_each_member's_sign": {"agree": 2, "disagree": 0, "too_close_to_tell": 1}, "on_each_pair's_order": {"agree": 2, "disagree": 0, "too_close_to_tell": 1}, "mean_difference": 8.33, "mean_absolute_difference_as_percent_of_the_mean_size": 14.3, "mean_absolute_difference_in_changes_between_members_as_percent_of_their_mean_size": 25.0}, "RPBE against rev-vdW-DF2": {"on_each_member's_sign": {"agree": 0, "disagree": 0, "too_close_to_tell": 3}, "on_each_pair's_order": {"agree": 0, "disagree": 0, "too_close_to_tell": 3}, "mean_difference": -58.3, "mean_absolute_difference_as_percent_of_the_mean_size": 100.0, "mean_absolute_difference_in_changes_between_members_as_percent_of_their_mean_size": 100.0}}}]}